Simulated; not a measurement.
{"property": "local vibrational modes of a defect", "host": "monoclinic HfO₂", "formula": "HfO2", "defect": "C on a site of O paired with W on a site of Hf", "symbol": "C_O–W_Hf", "charge": "0", "space_group_of_the_host": "P2_1/c", "series": ["Local modes of C on a site of O paired with another defect, in monoclinic HfO₂", "Local modes of C_O–W_Hf in monoclinic HfO₂, by charge", "Local modes of C_O–W_Hf(0) across hosts"], "method": "Every value is calculated by DFT, and not measured, in the plane-wave PAW program VASP 6.6.1, and is in the meta-GGA r²SCAN unless it's under another method's name. The cell has 96 sites, on the lattice of r²SCAN in our DFT code, with one mean-value k-point, a cutoff of 500 eV and the PAW files C_GW_new, Hf_sv_GW, O_GW_new and W_sv_GW. Each run began with a rough one in PBEsol. The form and spin that it starts from were the lowest at this charge in HSE06, in a search of many sites, shapes and spins in our DFT code, on an earlier build, in which this charge is stable for some Fermi levels. That leaves out states whose carrier spreads into the host's bands. Such a search misses a lower form in about 4% of cases. r²SCAN relaxed that start, and moved the light atom (C#1) by ±0.02 Å along three axes. The other force constants began as the perfect supercell's in r²SCAN, with guessed springs for new bonds. Those that a local mode needs were then calculated, by further moves along it, until at least 95% of it lay along calculated moves. That analysis is by our own code. To compare methods, the screened hybrid HSE06 and the GGAs PBEsol and RPBE were each set to relax the defect in that cell, and to move it there along the highest of those modes, up to three (only the highest of a degenerate set), allowing for a small change in their shape. As a check, r²SCAN did the same in a larger cell, of 144 sites. All keep that one lattice. Each method's own would change its values. There is no dispersion term, spin–orbit coupling, temperature or zero-point expansion of the lattice.", "lab_check": "For modes of heavier atoms, r²SCAN passed a check against 45 measured lines in semiconductors, with none in an oxide. It found no mode for one. Its harmonic values of the rest were 2.0% off on average and 9% at worst, and its changes between defects in one host were 8% off, with the right sign in 269 of the 270 that were over 3%. HSE06 was about 2% off, and PBEsol and RPBE 3 to 4% too low. Over both H and heavier atoms, 45 isotope shifts were 4.6% off. Most of the measured lines were read in abstracts, reviews and tables, and no mode in a gap of the host's bands was among them.", "known_error": "In 95 defects in oxides, nitrides and other crystals with wide gaps, a cell of about twice this size changed local modes by 0.5% on average and 2.6% at most, but for one that relaxed otherwise. A 2×2×2 k-mesh changed those of about 120 defects by 0.2% on average and 3% at most. Harder PAW files at 950 eV changed 115 defects' modes by 0.5% on average and 7% at most. Moving every atom changed three defects' by at most 0.2%. A mode near a band's edge can count as local in one cell and not in another, and one can be missed if it's weakly localised, above all in a gap, or if it lies mostly on a displaced neighbour. Under 1,000 cm⁻¹ HSE06's values, which come from its forces, are now and then rough. ", "definitions": "A local mode here lies outside the perfect crystal's phonon bands (over 1% above their top, or in a gap and 2.5% clear of them), and has at least 30% of its kinetic energy on the light atoms and their neighbours. The defect's other atoms may have modes of their own, which are given apart, and only where they were calculated and lie over 2% above the bands. The point group is that of the atoms within about 3 Å of the defect, to 0.05 Å. Modes that it makes degenerate are given as one, at their mean, since the cell's shape and its k-points can split them, and can lower the point group too. Wavenumbers are harmonic unless they're called anharmonic, and are for each element's commonest isotope. Whether a mode shows in infrared absorption or Raman scattering isn't calculated. A light atom's force constants and own wavenumbers are with every other atom held, along its three principal axes, and aren't lines of a spectrum. Its quartiles are those of the wavenumbers among which its kinetic energy along that axis is shared once all atoms move. Inside the host's bands these are rough, since they rest mostly on the perfect crystal's force constants, and are no sharp lines. A small v is a vacancy.", "structure_in_r²SCAN": {"shape": "One C lies on a 3-fold site of O, with 1 W at 1.77 Å, 2 Hf at 2.20 to 2.26 Å and 4 O at 2.59 to 2.73 Å. One W lies on a 7-fold site of Hf, with 1 C at 1.77 Å and 6 O at 2.02 to 2.46 Å. Those two atoms are 1.77 Å apart.", "point_group": "C1", "atoms_Å": {"C#1": "0.000 0.000 0.000", "W#2": "-1.088 -1.270 0.586", "Hf#3": "1.810 1.247 0.164", "Hf#4": "-0.716 0.763 -2.003", "O#5": "-2.360 -0.353 -1.018", "O#6": "-0.499 -0.845 2.526", "O#7": "0.468 -2.508 0.917", "O#8": "1.011 1.865 -1.726"}, "largest_force_left_eV/Å": 0.01}, "electrons_in_r²SCAN": {"net_spin_μB": 0, "least_gap_within_one_spin_at_the_k_point_eV": 3.08, "energies_of_other_net_spins_above_it_unrelaxed_eV": {"2 μB": 2.47}}, "top_of_the_host's_phonon_bands_in_r²SCAN": "820 cm⁻¹, from the force constants of a perfect cell of 144 sites. Those lack the long-range field of the longest longitudinal optical waves, which may lie higher, or in a gap. Without that field a gap among the optical bands can also close, and a mode in it then isn't listed.", "local_modes": [{"r²SCAN_wavenumber_cm⁻¹": 1120, "degeneracy": 1, "lies": "37% above the host's phonon bands", "motion": "It mainly stretches W#2–C#1.", "shares_of_its_kinetic_energy": {"C#1": 0.94, "W#2": 0.03}, "moves_for_a_longest_of_1": {"C#1": "0.63 0.70 -0.32", "O#7": "0.05 -0.04 0.00", "O#8": "-0.02 -0.04 0.04"}, "changes_of_bonds_with_those_moves": {"C#1–W#2": 1.05, "C#1–Hf#3": -0.9, "C#1–Hf#4": -0.32, "C#1–O#5": 0.58, "C#1–O#6": 0.67, "C#1–O#7": 0.7, "C#1–O#8": -0.98}, "isotopes_in_r²SCAN": [{"change": "¹³C in place of ¹²C at C#1", "wavenumber_cm⁻¹": 1079, "shift_cm⁻¹": -41.2}], "by_method_cm⁻¹": {"r²SCAN": 1120, "HSE06": 1145, "PBEsol": 1090, "RPBE": 1101, "r²SCAN in the larger cell": 1120}, "methods'_range_as_%_of_their_mean": 4.9}], "light_atoms_in_r²SCAN": [{"atom": "C#1", "neighbours_Å": {"W#2": 1.772, "Hf#3": 2.204, "Hf#4": 2.26, "O#5": 2.595, "O#6": 2.71, "O#7": 2.711, "O#8": 2.734}, "principal_axes": [{"axis": "-0.64 -0.70 0.32", "force_constant_eV/Å²": 52.3, "own_wavenumber_cm⁻¹": 1088, "quartiles_cm⁻¹": [1120, 1120, 1120]}, {"axis": "-0.57 0.15 -0.81", "force_constant_eV/Å²": 15.2, "own_wavenumber_cm⁻¹": 587, "quartiles_cm⁻¹": [530, 600, 660]}, {"axis": "-0.52 0.70 0.50", "force_constant_eV/Å²": 5.76, "own_wavenumber_cm⁻¹": 361, "quartiles_cm⁻¹": [270, 360, 400]}]}], "bonds_by_method_Å": {"C#1–W#2": {"r²SCAN": 1.772, "HSE06": 1.759, "PBEsol": 1.786, "RPBE": 1.787, "r²SCAN in the larger cell": 1.772}}, "host_crystal": {"primitive_cell_Å": ["5.1136 0.0000 -0.0068", "0.0000 5.1816 0.0000", "-0.8647 0.0000 5.2237"], "supercell_matrices": {"96 sites": [[0, 0, -2], [2, 0, 1], [-1, -2, 0]]}}, "run_times": ["r²SCAN relaxation, force constants and local modes, in VASP, in the small cell (96 atoms): 2,442 s on 16 vCPUs (AMD EPYC).", "HSE06 relaxation and displacements, in VASP, in the small cell (96 atoms): 2,794 s on 32 vCPUs (AMD EPYC).", "PBEsol relaxation and displacements, in VASP, in the small cell (96 atoms): 895 s on 16 vCPUs (AMD EPYC).", "RPBE relaxation and displacements, in VASP, in the small cell (96 atoms): 576 s on 16 vCPUs (AMD EPYC).", "r²SCAN relaxation and displacements, in VASP, in the main cell (144 atoms): 1,026 s on 32 vCPUs (AMD EPYC).", "r²SCAN single point at another spin, in VASP, in the small cell (96 atoms): 203 s on 32 vCPUs (AMD EPYC)."]}